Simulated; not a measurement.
{"formula": "Y2Si3", "space_group": "Cmcm", "property": "Bader charges", "method": {"name": "r²SCAN, with Bader's analysis of the density", "program": "our DFT code", "known_error": "In our tests on over 100 crystals, our DFT code's and VASP's mean charges of an element differed by 0.01 e in the median, and by about 0.3 e at most, in perchlorates, where our DFT code's match a calculation with all the electrons."}, "notes": ["Sites are numbered by element in the order of the structure's list, and are given only where an element's atoms differ by 0.05 e or more.", "A Bader charge is not an oxidation state: in a salt it's usually smaller, and in an alloy it also counts how the atoms share the space.", "Our own script averages the atoms' charges, and gives any maximum of the density on a bond between two like atoms of a non-metal or metalloid to those atoms.", "Electrons between the atoms, as in an electride, count as an atom's unless the density has a maximum there."], "values": {"mean_charges_e": {"Y": 1.55, "Si": -1.03}, "charges_of_unlike_sites_e": {"Y1": 1.61, "Y2": 1.48, "Si1": -0.94, "Si2": -0.9, "Si3": -1.25}, "mean_basin_volumes_Å3": {"Y": 16.2, "Si": 22.6}}, "structure": {"cell": {"a": 4.154, "b": 24.51, "c": 3.934}, "sites": [["Y", "4c", 0, 0.0692, 0.25], ["Y", "4c", 0, 0.7975, 0.25], ["Si", "4c", 0, 0.3813, 0.25], ["Si", "4c", 0, 0.4755, 0.25], ["Si", "4c", 0, 0.677, 0.25]], "relaxed_in": "r²SCAN", "starting_structure": "a guess, made by putting other elements into another crystal's structure, and relaxing or resizing it with learned potentials"}, "ground_state": {"method": "r²SCAN", "program": "our DFT code", "energy_above_hull_meV_per_atom": 44, "magnetic_order": "none"}, "run_times": {"this_property": ["Our DFT code, r²SCAN single point with Bader charges (10 atoms, 440 k-points): 21 s on 4 vCPUs (AMD EPYC)."]}}